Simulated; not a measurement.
{"series": "Adsorption of F2 on monoclinic HfO₂(-111)", "what_changes": "how the surface is ended", "about": "These values are gathered from the members' own records, and the series may have further members that aren't given here. A pair of members is compared in the methods that have both. The methods disagree on it if two put it in opposite orders, each by more than any stated margin, and it's otherwise too close to tell if one is within that margin. Signs are counted likewise. A percentage is null where the mean size is within the margin. Agreement between methods doesn't show that they're right.", "quantities": [{"quantity": "adsorption energy, in eV", "methods_and_checks": ["Plane-wave PAW DFT, with one adsorbate in a periodic slab's cell. A learned potential proposed the poses, r²SCAN+rVV10 relaxed the best, and the other functionals took its lowest structure, which they relaxed again on metals and left as it was elsewhere, so another form may be lower in them. Each value is for the lowest structure found in which the adsorbate stays whole, counted from the clean slab and the free adsorbate, and is negative for binding. A member that reacted in every start, or in effect in its lowest structure, is missing. Reactions weren't searched for and no barrier was calculated, so a member with no remark on a lower product may be only metastable too. Members can also differ in their cell, as each one's coverage shows, and unlike surfaces in their slab's thickness and in how fully they're ended."], "members": [{"member": "chlorinated monoclinic HfO₂(-111), with 2.3 terminal Cl and 6.9 bridging Cl per nm²", "note": "0.8 per nm²; F partly bonded to the surface's Cl at 2.27 Å; the search also met a lower product of a reaction, at -4.94 eV in r²SCAN+rVV10; its class is unchecked against measurements", "r²SCAN+rVV10": -0.27, "rev-vdW-DF2": -0.37, "RPBE-D3": -0.18, "HSE06-D3": 0.15, "ωB97M-V": 0.27}, {"member": "fluorinated monoclinic HfO₂(-111), with 18.3 F per nm²", "note": "0.8 per nm²; no bond to the surface; counted from a metastable form of the clean slab; the search also met a lower product of a reaction, at -3.20 eV in r²SCAN+rVV10; its class is unchecked against measurements", "r²SCAN+rVV10": -0.22, "rev-vdW-DF2": -0.12, "RPBE-D3": -0.05, "HSE06-D3": -0.09, "ωB97M-V": -0.18}, {"member": "hydroxylated monoclinic HfO₂(-111), with 2.3 terminal OH and 2.3 bridging OH per nm²", "note": "0.8 per nm²; no bond to the surface; the search also met a lower product of a reaction, at -4.74 eV in r²SCAN+rVV10; its class is unchecked against measurements", "r²SCAN+rVV10": -0.25, "rev-vdW-DF2": -0.25, "RPBE-D3": -0.15, "HSE06-D3": 0.01, "ωB97M-V": 0.02}, {"member": "hydroxylated monoclinic HfO₂(-111), with 2.3 terminal OH, 2.3 bridging OH and 2.3 H₂O per nm²", "note": "0.8 per nm²; no bond to the surface; the search also met a lower product of a reaction, at -4.03 eV in r²SCAN+rVV10; its class is unchecked against measurements", "r²SCAN+rVV10": -0.35, "rev-vdW-DF2": -0.37, "RPBE-D3": -0.3, "HSE06-D3": 0.09, "ωB97M-V": 0.16}], "agreement": {"margin": 0.05, "all methods": {"on_each_member's_sign": {"agree": 0, "disagree": 2, "too_close_to_tell": 2}, "on_each_pair's_order": {"agree": 0, "disagree": 5, "too_close_to_tell": 1}}, "rev-vdW-DF2 against r²SCAN+rVV10": {"on_each_member's_sign": {"agree": 4, "disagree": 0}, "on_each_pair's_order": {"agree": 2, "disagree": 0, "too_close_to_tell": 4}, "mean_difference": -0.005, "mean_absolute_difference_as_percent_of_the_mean_size": 20.2, "mean_absolute_difference_in_changes_between_members_as_percent_of_their_mean_size": 151.2}, "RPBE-D3 against r²SCAN+rVV10": {"on_each_member's_sign": {"agree": 3, "disagree": 0, "too_close_to_tell": 1}, "on_each_pair's_order": {"agree": 3, "disagree": 0, "too_close_to_tell": 3}, "mean_difference": 0.103, "mean_absolute_difference_as_percent_of_the_mean_size": 37.6, "mean_absolute_difference_in_changes_between_members_as_percent_of_their_mean_size": 90.2}, "HSE06-D3 against r²SCAN+rVV10": {"on_each_member's_sign": {"agree": 1, "disagree": 2, "too_close_to_tell": 1}, "on_each_pair's_order": {"agree": 1, "disagree": 2, "too_close_to_tell": 3}, "mean_difference": 0.312, "mean_absolute_difference_as_percent_of_the_mean_size": 114.7, "mean_absolute_difference_in_changes_between_members_as_percent_of_their_mean_size": 265.9}, "ωB97M-V against r²SCAN+rVV10": {"on_each_member's_sign": {"agree": 1, "disagree": 2, "too_close_to_tell": 1}, "on_each_pair's_order": {"agree": 1, "disagree": 2, "too_close_to_tell": 3}, "mean_difference": 0.34, "mean_absolute_difference_as_percent_of_the_mean_size": 124.8, "mean_absolute_difference_in_changes_between_members_as_percent_of_their_mean_size": 424.4}}}]}